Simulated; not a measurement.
{"series": "Ordered monolayers: R = ethyl; α-cristobalite SiO₂(101) with 4.9 single silanols per nm²; 2.45 molecules per nm²", "what_changes": "the head", "about": "These values are gathered from the members' own records, and the series may have further members that aren't given here. A pair of members is compared in the methods that have both. The methods disagree on it if two put it in opposite orders, each by more than any stated margin, and it's otherwise too close to tell if one is within that margin. Signs are counted likewise. A percentage is null where the mean size is within the margin. Agreement between methods doesn't show that they're right.", "quantities": [{"quantity": "the energy of the equation, per molecule, in eV", "methods_and_checks": ["Plane-wave PAW DFT in VASP 6.6.1, at 0 K with no vibrations. rev-vdW-DF2 relaxed the structures, and r²SCAN+rVV10, optB88-vdW and BEEF-vdW are single points on those. These calculations missed our marks against measured monolayers, as their changes of work function are off by 69 to 87%, mostly too negative, and their energies are unchecked. A second, harder search of 55 random layers found a packing over 0.1 eV lower for 3 of them, by up to 0.3 eV (16%). It moved their changes of work function, which depend strongly on the packing, by about 0.14 eV (12%) on average, and by up to 1.6 eV."], "members": [{"member": "O–H* + R–Si(OH)₃ → O–Si(OH)₂R* + H₂O", "rev-vdW-DF2": -0.93, "r²SCAN+rVV10": -0.98, "optB88-vdW": -1.1, "BEEF-vdW": -0.74}, {"member": "O–H* + R–SiMe₂(NMe₂) → O–SiMe₂R* + HNMe₂", "rev-vdW-DF2": -1.0, "r²SCAN+rVV10": -1.06, "optB88-vdW": -1.2, "BEEF-vdW": -1.07}], "agreement": {"margin": 0.1, "all methods": {"on_each_member's_sign": {"agree": 2, "disagree": 0}, "on_each_pair's_order": {"agree": 0, "disagree": 0, "too_close_to_tell": 1}}, "r²SCAN+rVV10 against rev-vdW-DF2": {"on_each_member's_sign": {"agree": 2, "disagree": 0}, "on_each_pair's_order": {"agree": 0, "disagree": 0, "too_close_to_tell": 1}, "mean_difference": -0.055, "mean_absolute_difference_as_percent_of_the_mean_size": 5.7, "mean_absolute_difference_in_changes_between_members_as_percent_of_their_mean_size": null}, "optB88-vdW against rev-vdW-DF2": {"on_each_member's_sign": {"agree": 2, "disagree": 0}, "on_each_pair's_order": {"agree": 0, "disagree": 0, "too_close_to_tell": 1}, "mean_difference": -0.185, "mean_absolute_difference_as_percent_of_the_mean_size": 19.2, "mean_absolute_difference_in_changes_between_members_as_percent_of_their_mean_size": null}, "BEEF-vdW against rev-vdW-DF2": {"on_each_member's_sign": {"agree": 2, "disagree": 0}, "on_each_pair's_order": {"agree": 0, "disagree": 0, "too_close_to_tell": 1}, "mean_difference": 0.06, "mean_absolute_difference_as_percent_of_the_mean_size": 13.5, "mean_absolute_difference_in_changes_between_members_as_percent_of_their_mean_size": null}}}, {"quantity": "the change of work function, in eV", "methods_and_checks": ["Plane-wave PAW DFT in VASP 6.6.1, at 0 K with no vibrations. rev-vdW-DF2 relaxed the structures, and r²SCAN+rVV10, optB88-vdW and BEEF-vdW are single points on those. These calculations missed our marks against measured monolayers, as their changes of work function are off by 69 to 87%, mostly too negative, and their energies are unchecked. A second, harder search of 55 random layers found a packing over 0.1 eV lower for 3 of them, by up to 0.3 eV (16%). It moved their changes of work function, which depend strongly on the packing, by about 0.14 eV (12%) on average, and by up to 1.6 eV."], "members": [{"member": "O–H* + R–Si(OH)₃ → O–Si(OH)₂R* + H₂O", "rev-vdW-DF2": 0.0, "r²SCAN+rVV10": 0.02, "optB88-vdW": -0.01, "BEEF-vdW": -0.01}, {"member": "O–H* + R–SiMe₂(NMe₂) → O–SiMe₂R* + HNMe₂", "rev-vdW-DF2": -0.82, "r²SCAN+rVV10": -0.81, "optB88-vdW": -0.82, "BEEF-vdW": -0.81}], "agreement": {"margin": 0.3, "all methods": {"on_each_member's_sign": {"agree": 1, "disagree": 0, "too_close_to_tell": 1}, "on_each_pair's_order": {"agree": 1, "disagree": 0}}, "r²SCAN+rVV10 against rev-vdW-DF2": {"on_each_member's_sign": {"agree": 1, "disagree": 0, "too_close_to_tell": 1}, "on_each_pair's_order": {"agree": 1, "disagree": 0}, "mean_difference": 0.015, "mean_absolute_difference_as_percent_of_the_mean_size": 3.7, "mean_absolute_difference_in_changes_between_members_as_percent_of_their_mean_size": 1.2}, "optB88-vdW against rev-vdW-DF2": {"on_each_member's_sign": {"agree": 1, "disagree": 0, "too_close_to_tell": 1}, "on_each_pair's_order": {"agree": 1, "disagree": 0}, "mean_difference": -0.005, "mean_absolute_difference_as_percent_of_the_mean_size": 1.2, "mean_absolute_difference_in_changes_between_members_as_percent_of_their_mean_size": 1.2}, "BEEF-vdW against rev-vdW-DF2": {"on_each_member's_sign": {"agree": 1, "disagree": 0, "too_close_to_tell": 1}, "on_each_pair's_order": {"agree": 1, "disagree": 0}, "mean_difference": 0.0, "mean_absolute_difference_as_percent_of_the_mean_size": 2.4, "mean_absolute_difference_in_changes_between_members_as_percent_of_their_mean_size": 2.4}}}]}